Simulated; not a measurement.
{"material": "Cmcm Sr₃Sn₂O₇(100) on I-42m Cu₂ZnGeSe₄(001)", "family": "junctions of semiconductors and insulators", "design": {"substrate": "Cu2ZnGeSe4", "film": "Sr3Sn2O7", "fit": 1}, "method": "One abrupt interface between two stoichiometric slabs in vacuum, at 0 K, with the film strained to the substrate. Indices are on the axes of each space group's standard setting. Each crystal was relaxed beforehand in r²SCAN+rVV10 in VASP. The learned potential PET-MAD ranked its faces and endings, and with D3 chose the arrangement, and but for magnetic metals and some other magnets set the film's thinning and inner displacements and each slab's far face, which DFT holds as they are. r²SCAN+rVV10 in our DFT code (PAW, 480 eV, dipole correction) relaxed up to 6 Å on each side of the interface, and the same atoms of each slab alone, for up to three pairs of endings. The values are those of the pair with the highest work of separation less the cost of its two cuts, which is the potential's less what the bare slabs gain in DFT. Band edges are those of the unstrained bulk crystals in HSE06, plus any spin–orbit shift from r²SCAN in VASP, lined up by the atoms' potentials in each slab's middle, and followed to the interface along any field there.", "check_against_measurements": {"summary": "The valence offsets were compared with published measurements on 103 pairs, whatever face was measured, and the conduction offsets on 40, many of them derived from measured gaps. They were 0.91 and 0.93 eV off (root mean square). Half of the valence offsets were within 0.38 eV, but 19 missed by over 1 eV, and the worst by 3.9 eV. Sorted afterwards, those with a face that is said to be made neutral by a partly filled plane, or with a warning of a field, did no better than predicting no change, and those with a gap of over 6 eV were about 1.2 eV off. The work and the dipole are unchecked. About a fifth of the library was added after this comparison: most of its magnets, ordered alloys and semimetals, every crystal of over 24 atoms, and those with Pr, Nd or a noble gas.", "properties": {"valence offset": {"bar": "missed, with a mean error in a change of 0.92 eV, against a bar of 0.35 and 1.76 for predicting no change", "least_change_taken_as_resolved": "0.95 eV"}, "conduction offset": {"bar": "missed, with a mean error in a change of 0.70 eV, against a bar of 0.35 and 1.42 for predicting no change", "least_change_taken_as_resolved": "0.95 eV"}}}, "warnings": ["Nothing tests how far the two crystals would react in time, or whether this interface could be grown. Other faces, endings or oxygen contents can give very different values."], "caution": "Some of these results are doubtful; see the notes after them.", "substrate": {"formula": "Cu2ZnGeSe4", "space_group": "I-42m", "lattice_lengths_A": [5.562, 5.562, 11.136], "face": "(001)", "cells_in_the_ending": 1, "outer_planes_before_relaxing": "Cu, Se₂ at 1.3 Å, ZnGe at 2.8 Å (the cut goes through a plane of Cu₂, and leaves it partly filled, with Cu)", "on_the_relaxed_bare_face": "each element's outermost atom lies at a depth of 0.0 Å for Cu, 0.2 Å for Se, 1.6 Å for Zn and 1.7 Å for Ge", "hse06_gap_eV": 0.8, "r2scan_rvv10_gap_without_spin_orbit_coupling_eV": 0.11, "spin_orbit_coupling_included": true, "bare_ionisation_energy_eV": 5.18, "bare_electron_affinity_eV": 4.38}, "film": {"formula": "Sr3Sn2O7", "space_group": "Cmcm", "lattice_lengths_A": [20.533, 5.791, 5.709], "face": "(100)", "cells_in_the_ending": 1, "outer_planes_before_relaxing": "Sr₂O₂, Sn₂O₂ at 1.9 Å, O₂ at 2.3 Å", "on_the_relaxed_bare_face": "each element's outermost atom lies at a depth of 0.0 Å for O, 0.1 Å for Sr and 2.1 Å for Sn", "note": "The lattice lengths are the unstrained crystal's, and the bare levels the strained film's.", "hse06_gap_eV": 4.13, "r2scan_rvv10_gap_without_spin_orbit_coupling_eV": 3.16, "spin_orbit_coupling_included": true, "bare_ionisation_energy_eV": 5.03, "bare_electron_affinity_eV": 0.9}, "fit": "1 cell of Sr₃Sn₂O₇(100) on 1 of Cu₂ZnGeSe₄(001), with [001] along [100], in 30.9 Å² and 80 atoms; the film is strained by −2.6% and −4.0% in the plane and +3.0% along its normal", "values": {"valence_offset_eV": -1.97, "conduction_offset_eV": 1.37, "work_of_separation_J_per_m2": 0.82, "shortest_distance_across_A": 1.93, "interface_dipole_eV": -2.11, "alignment": "straddling (type I), with the lower conduction edge in Cu₂ZnGeSe₄ and the higher valence edge in Cu₂ZnGeSe₄"}, "standard_errors": {}, "definitions": {"valence_offset_eV": "The film's valence edge less the substrate's.", "conduction_offset_eV": "The film's conduction edge less the substrate's.", "work_of_separation_J_per_m2": "The energy to part the interface into two relaxed slabs, with the film still strained.", "shortest_distance_across_A": "The shortest distance between an atom of the substrate and one of the film.", "interface_dipole_eV": "How far joining raises the film's levels against the substrate's, from where a common vacuum level puts them."}, "search": ["the learned potential PET-MAD, with D3's dispersion, relaxed 32 placings, and has a work of separation of 0.86 J/m² for this one", "Cu₂ZnGeSe₄ ends, before relaxing and in one cell of its face, in Cu, Se₂ at 1.3 Å, ZnGe at 2.8 Å (the cut goes through a plane of Cu₂, and leaves it partly filled, with Cu)", "Sr₃Sn₂O₇ ends, before relaxing and in one cell of its face, in Sr₂O₂, Sn₂O₂ at 1.9 Å, O₂ at 2.3 Å"], "other_endings": [], "bonding": "shortest distance across 1.93 Å (O–Cu, the film's atom first); contacts within 1.17 times their covalent radii and 0.7 Å of both atoms' shortest: O–Cu 3.2 per nm² at 1.93 Å, Sr–Se 6.5 per nm² at 3.27–3.37 Å", "structure": {"cell_A": [[5.562, 0.0, 0.0], [0.0, 5.562, 0.0], [0.0, 0.0, 56.0]], "symbols": "Cu Se Se Zn Ge Se Se Cu Cu Se Se Zn Ge Se Se Cu Cu Se Se Zn Ge Se Se Cu Cu Se Se Zn Ge Se Se Cu O O Sr Sr O O Sn Sn O O Sr Sr O O O O Sn Sn O O Sr Sr O O O O Sr Sr O O Sn Sn O O Sr Sr O O O O Sn Sn O O Sr Sr O O", "substrate_atoms": 32, "positions_from_the_learned_potential_A": [[2.78, 0.02, 7.22], [1.17, 4.06, 7.41], [4.4, 1.51, 7.41], [2.78, 2.78, 8.82], [5.56, 5.56, 8.88], [4.18, 4.2, 10.32], [1.37, 1.36, 10.31], [5.56, 2.78, 11.66], [2.78, 5.56, 11.66], [4.14, 1.42, 13.0], [1.42, 4.14, 13.0], [5.56, 5.56, 14.44], [2.78, 2.78, 14.44], [1.42, 1.42, 15.88], [4.14, 4.14, 15.88], [2.78, 5.56, 17.22], [5.56, 2.78, 17.22], [1.36, 4.2, 18.57], [4.2, 1.36, 18.57], [2.78, 2.78, 20.01], [5.56, 5.56, 20.01], [4.2, 4.2, 21.45], [1.36, 1.36, 21.45], [5.56, 2.78, 22.8], [2.79, 0.01, 22.81], [4.16, 1.42, 24.15], [1.4, 4.15, 24.13], [5.55, 5.54, 25.62], [2.76, 2.78, 25.56], [1.53, 1.32, 27.01], [4.04, 4.18, 27.02], [5.34, 2.52, 28.05], [2.27, 2.5, 48.78], [5.05, 4.91, 48.78], [2.09, 5.04, 48.66], [4.87, 2.37, 48.66], [0.5, 1.25, 46.86], [3.28, 0.59, 46.86], [2.21, 2.3, 46.72], [4.99, 5.1, 46.72], [1.13, 4.01, 46.52], [3.91, 3.39, 46.52], [5.09, 2.33, 44.63], [2.31, 5.07, 44.63], [4.99, 5.39, 44.65], [2.2, 2.01, 44.65], [0.87, 3.7, 42.89], [3.65, 3.7, 42.89], [5.04, 5.09, 42.58], [2.25, 2.31, 42.58], [0.86, 0.92, 42.3], [3.64, 0.92, 42.31], [5.03, 2.32, 40.65], [2.26, 5.08, 40.65], [5.03, 4.82, 40.5], [2.26, 2.58, 40.5], [2.26, 5.36, 38.22], [5.03, 2.04, 38.22], [2.26, 2.3, 38.07], [5.03, 5.1, 38.07], [0.86, 3.71, 36.42], [3.64, 3.69, 36.41], [2.25, 5.09, 36.14], [5.04, 2.31, 36.14], [0.87, 0.93, 35.83], [3.65, 0.91, 35.83], [4.98, 5.11, 34.09], [2.21, 2.29, 34.08], [5.09, 2.62, 34.08], [2.3, 4.79, 34.06], [0.6, 0.62, 32.23], [3.41, 1.22, 32.2], [5.09, 2.32, 32.03], [2.3, 5.08, 31.99], [1.22, 3.36, 31.82], [4.01, 4.0, 31.82], [5.23, 5.14, 30.04], [2.45, 2.26, 30.01], [5.02, 2.08, 29.9], [2.21, 5.31, 29.98]], "relaxed_positions_A": [[2.78, 0.02, 7.22], [1.17, 4.06, 7.41], [4.4, 1.51, 7.41], [2.78, 2.78, 8.82], [5.56, 5.56, 8.88], [4.18, 4.2, 10.32], [1.37, 1.36, 10.31], [5.56, 2.78, 11.66], [2.78, 5.56, 11.66], [4.14, 1.42, 13.0], [1.42, 4.14, 13.0], [5.56, 5.56, 14.44], [2.78, 2.78, 14.44], [1.42, 1.42, 15.88], [4.14, 4.14, 15.88], [2.78, 5.56, 17.22], [5.56, 2.78, 17.22], [1.36, 4.2, 18.57], [4.2, 1.36, 18.57], [2.78, 2.78, 20.01], [5.56, 5.56, 20.01], [4.2, 4.2, 21.45], [1.36, 1.36, 21.45], [5.56, 2.78, 22.79], [2.79, 0.01, 22.8], [4.16, 1.41, 24.14], [1.4, 4.15, 24.12], [5.54, 5.53, 25.61], [2.75, 2.77, 25.55], [1.54, 1.31, 27.01], [4.04, 4.16, 27.02], [5.35, 2.48, 28.04], [2.27, 2.51, 48.78], [5.05, 4.92, 48.78], [2.09, 5.05, 48.66], [4.87, 2.38, 48.66], [0.5, 1.26, 46.86], [3.28, 0.6, 46.86], [2.21, 2.31, 46.72], [4.99, 5.11, 46.72], [1.13, 4.02, 46.52], [3.91, 3.4, 46.51], [5.09, 2.34, 44.63], [2.31, 5.08, 44.63], [4.99, 5.4, 44.65], [2.2, 2.02, 44.65], [0.87, 3.71, 42.88], [3.65, 3.71, 42.89], [5.04, 5.1, 42.58], [2.25, 2.32, 42.58], [0.86, 0.93, 42.3], [3.64, 0.93, 42.3], [5.03, 2.33, 40.65], [2.26, 5.09, 40.65], [5.03, 4.83, 40.5], [2.26, 2.59, 40.5], [2.26, 5.37, 38.22], [5.03, 2.05, 38.22], [2.26, 2.31, 38.06], [5.03, 5.11, 38.06], [0.86, 3.72, 36.42], [3.64, 3.7, 36.41], [2.25, 5.1, 36.14], [5.04, 2.32, 36.14], [0.87, 0.94, 35.83], [3.65, 0.92, 35.82], [4.98, 5.12, 34.09], [2.21, 2.29, 34.08], [5.08, 2.63, 34.08], [2.31, 4.8, 34.06], [0.6, 0.63, 32.22], [3.41, 1.23, 32.19], [5.09, 2.33, 32.02], [2.3, 5.09, 31.99], [1.23, 3.37, 31.82], [4.01, 4.02, 31.81], [5.22, 5.15, 30.02], [2.46, 2.28, 29.99], [5.03, 2.1, 29.9], [2.21, 5.32, 29.98]], "largest_force_eV_per_A": 0.046}, "notes_on_the_results": {"known_limit": "Our DFT code often warns that a k-mesh, which is shifted off Γ, lacks the crystal's symmetry. For 107 bulk crystals with that warning, the HSE06 gaps were within 0.1 eV of VASP's. Its effect on the slabs is untested. ", "warnings": ["Cu₂ZnGeSe₄'s bare levels, and so the dipole, are those of its partly filled plane, and may be far from a real surface's. So may the line-up, where the crystals hardly bond.", "In the slab of Sr₃Sn₂O₇, the elements' potentials have shifted from the bulk's by amounts that differ by 0.28 eV, and their mean places its edges."]}, "run_times": ["structure search with the learned potential PET-MAD and D3 (80 atoms): 254 s on 16 vCPUs (AMD EPYC).", "r²SCAN+rVV10 potentials and edges of a bulk crystal in our DFT code, 2 runs (8 to 24 atoms): 9 to 11 s each on 16 vCPUs (AMD EPYC, Intel Xeon).", "HSE06 band edges of a bulk crystal in our DFT code (8 atoms): 12 s on 16 vCPUs (AMD EPYC).", "HSE06 band edges of a bulk crystal in our DFT code (24 atoms): 8 s on 60 vCPUs (AMD EPYC).", "r²SCAN+rVV10 relaxation of a slab in our DFT code, 3 runs (32 to 80 atoms): 29 to 808 s each on 16 vCPUs (Intel Xeon).", "r²SCAN+rVV10 single point of a slab in our DFT code, 3 runs (32 to 80 atoms): 22 to 186 s each on 16 vCPUs (Intel Xeon)."]}